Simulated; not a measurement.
{"property": "how strain changes a point defect's energies", "host": "crystalline InGaZnO4 with Ga and Zn ordered", "formula": "InGaZnO4", "defect": "Al on a site of Zn", "symbol": "Al_Zn", "method": "Plane-wave PAW DFT, in a supercell of 168 sites with one k-point away from Γ, Gaussian smearing of 0.01 eV and no symmetry, at 0 K and without vibrations, dispersion or spin–orbit coupling. Each charge starts from its own lowest site, structure and spin, which a search of many sites, rebonded shapes and random moves had found in r²SCAN and HSE06, without strain and with an older build. HSE06 relaxed the atoms to 0.005 eV/Å without strain, and to 0.01 at each strain of the series. DD-r²SCAN and r²SCAN each moved the atoms again, without strain. Each method has its own lattice and elastic constants, and its cutoff's middle is 510 eV in HSE06, 570 eV in DD-r²SCAN and 570 eV in r²SCAN. DD-r²SCAN is a dielectric-dependent global hybrid on r²SCAN, whose 24.7% of exact exchange is the inverse of r²SCAN's optical permittivity. Each relaxed cell was searched for lower electronic states. A strained one starts from the unstrained structure and magnetic order, so another form may come lower under strain. Dipoles come from the stress less the perfect supercell's, averaged over the defect's own symmetry. Charged formation energies have Kumagai and Oba's correction, with r²SCAN's static permittivity and its slope in the strain. Their dipoles take the band edge's own slope, in place of the program's estimated offset.", "known_error": "Against measurements, and as a share of their mean size, HSE06 missed the volumes of 12 dopants in Si, Ge, GaAs and diamond by 20% on average, the pressure shifts of 16 levels in Si, Ge, GaAs and InP by 19%, and the traceless dipoles of 6 defects in Si and diamond by 26%, with every clear sign right. Most of those levels' shifts are largely the band's own. No other host was checked, and so no oxide or nitride.", "definitions": "Strain and stress are positive in tension. The conventional cell's a lies along x and its b in the plane of x and y, and tensors are listed as xx, yy, zz, yz, xz and xy. The elastic dipole is minus the formation energy's slope in the strain, with the atoms' chemical potentials fixed. The relaxation volume is that energy's slope in the pressure, where 1 Å³ is 6.24 meV/GPa. It's the crystal's change of volume at a fixed number of sites. An atom's listed neighbours are only its nearest, and may leave out bonds that are over about a tenth longer. A charged defect's values depend on where its electrons go, and have the Fermi level tied to the valence band's top unless they name the conduction band. Where a strain splits either edge, dipoles and slopes take its mean, while the series takes the highest valence state and the lowest conduction one. Under biaxial strain the crystal is a film on the named plane with a free face, and under uniaxial stress a bar along the named direction with free sides, both by linear elasticity. The values hold only for the printed form and its copies under the host's symmetry. Any form on an unlike site or along an unlike bond wasn't strained, though it can lie close in energy and have slopes of the other sign.", "notes": [], "host_crystal": {"space_group": "P2/m", "a_b_c_Å": {"HSE06": [5.751, 3.292, 8.862], "DD-r²SCAN": [5.718, 3.272, 8.774], "r²SCAN": [5.758, 3.296, 8.828]}, "β_in_HSE06_degrees": 103.1, "volume_per_atom_Å3": {"HSE06": 11.67, "DD-r²SCAN": 11.42, "r²SCAN": 11.65}, "bulk_modulus_GPa": {"HSE06": 171, "DD-r²SCAN": 189, "r²SCAN": 176}, "elastic_constants_in_HSE06_GPa": {"C11": 278, "C12": 146, "C13": 133, "C15": 8, "C22": 283, "C23": 132, "C25": -10, "C33": 206, "C35": 2, "C44": 73, "C46": -11, "C55": 71, "C66": 66}, "band_gap_eV": {"HSE06": 3.03, "DD-r²SCAN": 4.2, "r²SCAN": 1.79}, "gap_under_pressure_meV_per_GPa": {"HSE06": 23.1, "DD-r²SCAN": 23.0, "r²SCAN": 19.7}, "dipole_to_add_per_unit_charge_for_the_conduction_band_in_HSE06_eV": [6.1, 8.3, 1.0, 0.0, 0.0, 0.0]}, "states": [{"charge": 1, "net_spin_μB": 0, "structure_in_HSE06": {"point_group_within_0.1_Å": "m", "in_words": "One Al has 4 O at 1.79 to 1.83 Å, and lies on a site of Zn, which in the perfect crystal has 5 neighbours at a mean 2.06 Å.", "nearest_atoms_Å": ["Al 0.00 0.00 0.00", "O -0.93 -1.51 0.27", "O -0.93 1.51 0.26", "O 1.81 0.00 0.27", "O 0.06 0.00 -1.83"]}, "Bader_charges_and_volumes_in_HSE06": "Al +2.57 e and 3.5 Å³; the perfect host's Ga +1.99 e and 8.0 Å³; the perfect host's In +1.98 e and 11.6 Å³; the perfect host's O -1.33 e and 13.1 Å³; the perfect host's Zn +1.35 e and 9.8 Å³", "elastic_dipole_eV": {"HSE06": [-6.0, -6.8, -0.1, 0.0, 1.0, 0.0], "DD-r²SCAN": [-6.1, -7.0, 0.1, 0.0, 0.9, 0.0], "r²SCAN": [-5.2, -6.0, 0.4, 0.0, 0.7, 0.0]}, "relaxation_volume_Å3": {"HSE06": -2.9, "DD-r²SCAN": -2.8, "r²SCAN": -2.5}, "relaxation_volume_with_the_Fermi_level_at_the_conduction_band_Å3": {"HSE06": 0.8, "DD-r²SCAN": 0.9, "r²SCAN": 0.7}, "slopes_of_the_formation_energy": {"meV_per_%_of_biaxial_strain": {"(0 0 1)": {"HSE06": 126, "DD-r²SCAN": 132, "r²SCAN": 116}}, "meV_per_%_of_strain_under_uniaxial_stress": {"[1 0 0]": {"HSE06": 39, "DD-r²SCAN": 39, "r²SCAN": 35}}}}], "agreement_of_the_methods": "Each of the defect's volumes and slopes has 3 methods. Of the 4 that aren't close to zero, they agree on every sign, and their range is a median 14% of the largest size. With r²SCAN in a supercell of 336 sites with its own shape and k-point, the relaxation volume of the charge +1 is -2.5 Å³ against -2.5, which differs by 0% of the host's volume per atom. Its dipole's components change by up to 0.1 eV and its principal values by 0.1, of at most 6.0.", "series_in_HSE06": {"hydrostatic_pressure": {"volume_change_%": [-1.5, 0.0, 1.5], "pressure_GPa": [2.68, 0.0, -2.45], "band_gap_eV": [3.092, 3.032, 2.974], "charge_+1": {"change_in_formation_energy_meV": [-49, 0, 44], "the_same_at_the_conduction_band_meV": [11, 0, -15], "mean_distance_from_Al_to_its_4_nearest_O_Å": [1.809, 1.811, 1.812]}}, "biaxial_strain_on_(0 0 1)": {"strain_%": [-2.0, -1.0, 0.0, 1.0, 2.0], "stress_GPa": [-5.47, -2.64, 0.0, 2.47, 4.77], "volume_change_per_unit_strain": 0.71, "band_gap_eV": [3.303, 3.166, 3.032, 2.904, 2.783], "rise_of_the_valence_top_beyond_its_mean_slope_meV": [0, 0, 0, -1, -5], "charge_+1": {"change_in_formation_energy_meV": [-287, -136, 0, 114, 205], "the_same_at_the_conduction_band_meV": [-16, -2, 0, -15, -44], "mean_distance_from_Al_to_its_4_nearest_O_Å": [1.782, 1.795, 1.811, 1.827, 1.84]}}, "uniaxial_stress_along_[1 0 0]": {"strain_%": [-1.0, 0.0, 1.0], "stress_GPa": [-1.73, 0.0, 1.7], "volume_change_per_unit_strain": 0.24, "band_gap_eV": [3.063, 3.032, 3.002], "charge_+1": {"change_in_formation_energy_meV": [-41, 0, 38], "the_same_at_the_conduction_band_meV": [-10, 0, 7], "mean_distance_from_Al_to_its_4_nearest_O_Å": [1.805, 1.811, 1.818]}}}, "run_times": ["HSE06 relaxation and search for lower states of the perfect supercell, in the DFT code (168 atoms): 39 s on one H100.", "HSE06 relaxation and search for lower states, in the DFT code (168 atoms): 36 s on one H200.", "HSE06 relaxations and searches for lower states under strain of the perfect supercell, in the DFT code, 3 runs (168 atoms): 62 to 110 s each on one H200.", "HSE06 relaxations and searches for lower states under strain, in the DFT code (168 atoms): 208 s on one H200.", "DD-r²SCAN relaxation and search for lower states of the perfect supercell, in the DFT code (168 atoms): 48 s on one H200.", "DD-r²SCAN relaxation and search for lower states, in the DFT code (168 atoms): 53 s on one H200.", "r²SCAN relaxation and search for lower states of the perfect supercell, in the DFT code (168 atoms): 88 s on 16 vCPUs (AMD EPYC).", "r²SCAN relaxation and search for lower states, in the DFT code (168 atoms): 110 s on 16 vCPUs (AMD EPYC).", "r²SCAN relaxation and search for lower states of the perfect supercell, in the DFT code (336 atoms): 210 s on 32 vCPUs (AMD EPYC).", "r²SCAN relaxation and search for lower states, in the DFT code (336 atoms): 204 s on 32 vCPUs (AMD EPYC)."]}